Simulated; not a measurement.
{"formula": "Sc12Co5Te", "space_group": "Immm", "property": "magnetic ground state among collinear orders", "method": {"name": "r²SCAN", "program": "dft", "known_error": "On metals of V to Ni other than oxides and halides in our tests, it told rightly whether a magnet has a net moment or is an antiferromagnet in 82 of 96, made strong magnets' net moments 14% too large on average, and gave moments to 13 of 22 that have no magnetic order. Its competing phases and elements may have used any of our builds. Put on one zero, their energies agreed within 0.13 meV per atom in nine of ten, but about one magnetic run in fifty ended in another state."}, "notes": ["The moments are spins alone, and a site's is that within a sphere whose radius is about 0.4 of its atom's shortest bond.", "A label such as Sc2 counts that element's sites, in the structure's order.", "The values with spin–orbit coupling rest on a further run, with no atom moved and the spins started along c. All the others leave it out.", "The polarisation is averaged over about 0.1 eV.", "Moments that are too large can reverse the polarisation's sign, as they do in iron.", "In our tests r²SCAN made most magnetic metals' net moments too large, a few by over half. A weak moment can be several times too large, and even a large one may not be real."], "caution": "Some of these results are doubtful; see the notes after them.", "structure": {"cell": {"a": 8.864, "b": 8.704, "c": 9.119}, "sites": [["Sc", "8l", 0, 0.3114, 0.3198], ["Sc", "8m", 0.1999, 0, 0.2217], ["Sc", "8n", 0.1782, 0.2735, 0], ["Co", "2a", 0, 0, 0], ["Co", "4e", 0.3471, 0, 0], ["Co", "4j", 0.5, 0, 0.3818], ["Te", "2c", 0.5, 0.5, 0]], "relaxed_in": "r²SCAN", "starting_structure": "a guess, made by putting other elements into another crystal's structure, and relaxing or resizing it with learned potentials"}, "values": {"magnetic_order": "ferrimagnetic", "kind_of_order_is_decided_in_this_method": true, "net_moment_μB_per_formula_unit": 0.83, "magnetisation_T": 0.027, "site_moments_μB": {"Sc2": -0.05, "Co1": 1.37, "Co2": 0.26, "Co3": -0.33}, "spin_polarisation_at_fermi_level_percent": 50, "with_spin_orbit": {"sizes_of_spin_moments_μB": {"Co": {"from": 0.27, "to": 1.37}}, "net_spin_moment_μB_per_formula_unit": 0.82}, "without_it_on_the_same_k_points": {"sizes_of_spin_moments_μB": {"Co": {"from": 0.27, "to": 1.37}}, "net_spin_moment_μB_per_formula_unit": 0.82}, "list_of_orders": [{"order": "parallel spins on Co1 with Co3 opposed", "energy_meV_per_magnetic_atom": 0}, {"order": "spins opposed in all of the Co1–Co1 pairs at 7.71 Å", "energy_meV_per_magnetic_atom": 9.3}, {"order": "spins opposed in half of the Co1–Co1 pairs at 7.71 Å", "energy_meV_per_magnetic_atom": 17.7}, {"order": "no moments", "energy_meV_per_magnetic_atom": 138}]}, "ground_state": {"method": "r²SCAN", "program": "dft", "energy_above_hull_meV_per_atom": 4}, "notes_on_the_results": {"notes": ["By their coarse meshes of k-points, the list's energies can be several meV off.", "This is the lowest state found from 12 collinear starts. The list's distances and energies, per magnetic atom, are from rougher runs with fewer k-points, on the structure relaxed from parallel spins. With the full k-points, and relaxed only where that promised a gain, the best other state whose large spins aren't parallel lies 11.7 meV per magnetic atom higher. The list leaves out further states, from +33 up. The atoms that count as magnetic here are 1/5 of the Co."]}}